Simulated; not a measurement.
{"series": "Pairs of O on a site of N with a defect on a site of Si in β-Si3N4, at the charge +1", "what_changes": "the partner", "about": "These values are gathered from the members' own records, and the series may have further members that aren't given here. A pair of members is compared in the methods that have both. The methods disagree on it if two put it in opposite orders, each by more than any stated margin, and it's otherwise too close to tell if one is within that margin. Signs are counted likewise. A percentage is null where the mean size is within the margin. Agreement between methods doesn't show that they're right.", "quantities": [{"quantity": "the relaxation volume with the Fermi level tied to the conduction band's edge, in Å³", "methods_and_checks": ["Plane-wave PAW DFT, from supercells' stresses, with each method on its own lattice. Against measurements, and as a share of their mean size, HSE06 missed the volumes of 12 dopants in Si, Ge, GaAs and diamond by 20% on average, the pressure shifts of 16 levels in Si, Ge, GaAs and InP by 19%, and the traceless dipoles of 6 defects in Si and diamond by 26%, with every clear sign right. Most of those levels' shifts are largely the band's own. No other host was checked, and so no oxide or nitride."], "members": [{"member": "C on a site of Si", "HSE06": -3.9, "DD-r²SCAN": -3.9, "r²SCAN": -3.8}, {"member": "Ge on a site of Si", "HSE06": 5.1, "DD-r²SCAN": 4.9, "r²SCAN": 5.2}, {"member": "Hf on a site of Si", "HSE06": 12.5, "DD-r²SCAN": 12.4, "r²SCAN": 12.6}, {"member": "Mg on a site of Si", "HSE06": 10.7, "DD-r²SCAN": 10.7, "r²SCAN": 10.2}], "agreement": {"margin": 0.7, "all methods": {"on_each_member's_sign": {"agree": 4, "disagree": 0}, "on_each_pair's_order": {"agree": 6, "disagree": 0}}, "DD-r²SCAN against HSE06": {"on_each_member's_sign": {"agree": 4, "disagree": 0}, "on_each_pair's_order": {"agree": 6, "disagree": 0}, "mean_difference": -0.075, "mean_absolute_difference_as_percent_of_the_mean_size": 0.9, "mean_absolute_difference_in_changes_between_members_as_percent_of_their_mean_size": 1.3}, "r²SCAN against HSE06": {"on_each_member's_sign": {"agree": 4, "disagree": 0}, "on_each_pair's_order": {"agree": 6, "disagree": 0}, "mean_difference": -0.05, "mean_absolute_difference_as_percent_of_the_mean_size": 2.5, "mean_absolute_difference_in_changes_between_members_as_percent_of_their_mean_size": 3.3}}}]}